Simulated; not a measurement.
{"formula": "NaCr2CmO8", "space_group": "I-4m2", "property": "Bader charges", "method": {"name": "r²SCAN, with Bader's analysis of the density", "program": "our DFT code", "known_error": "In our tests on over 100 crystals, our DFT code's and VASP's mean charges of an element differed by 0.01 e in the median, and by about 0.3 e at most, in perchlorates, where our DFT code's match a calculation with all the electrons."}, "notes": ["A Bader charge is not an oxidation state: in a salt it's usually smaller, and in an alloy it also counts how the atoms share the space.", "Our own script averages the atoms' charges, and gives any maximum of the density on a bond between two like atoms of a non-metal or metalloid to those atoms.", "The values leave out spin–orbit coupling.", "The remaining notes are on the crystal's structure and ground state.", "Nearly all the compounds of Cm from which the hull is built are copies of like elements' compounds, so a missing competing phase is likelier than usual.", "The gap in r²SCAN is typically 20 to 30% too narrow, by our tests.", "With spin–orbit coupling a gap in r²SCAN is usually too narrow, so it needn't be nearer the real one than the gap without.", "r²SCAN can choose the wrong magnetic order, or give one to a crystal that really has none."], "values": {"mean_charges_e": {"Na": 0.91, "Cr": 2.2, "Cm": 2.26, "O": -0.95}, "mean_basin_volumes_Å3": {"Na": 8.0, "Cr": 7.0, "Cm": 16.5, "O": 15.8}}, "structure": {"cell": {"a": 7.247, "c": 6.295}, "sites": [["Na", "2a", 0, 0, 0], ["Cr", "2b", 0, 0, 0.5], ["Cr", "2c", 0, 0.5, 0.25], ["Cm", "2d", 0, 0.5, 0.75], ["O", "8i", 0.1827, 0, 0.3464], ["O", "8i", 0.3227, 0, 0.9124]], "relaxed_in": "r²SCAN", "starting_structure": "a guess, made by putting other elements into another crystal's structure, with its cell estimated from like compounds, by learned potentials and a fit to DFT's volumes"}, "ground_state": {"method": "r²SCAN", "program": "our DFT code", "energy_above_hull_meV_per_atom": 0, "magnetic_order": "antiferromagnetic"}, "run_times": {"this_property": ["Our DFT code, r²SCAN single point with Bader charges (24 atoms, 128 k-points, spin-polarised): 72 s on 16 vCPUs (Intel Xeon)."]}}